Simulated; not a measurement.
{"material": "amorphous Ge₃₄Te₆₆", "family": "chalcogenide glasses", "design": {"Ge": 34, "As": 0, "Sb": 0, "Si": 0, "Ga": 0, "chalcogens": {"Te": 100}}, "nominal_atomic_percent": {"Ge": 34, "Te": 66.0}, "method": "One small cell of this glass, which a learned potential quenched from the melt. r²SCAN-D3 in the DFT code relaxed the atoms without spin, in a cell whose volume the potential had set, and HSE06 was run on the result. A gap lies between a cell's highest filled and lowest empty levels at Γ. The gap without tail states leaves about four orbitals per hundred atoms out of each band. The formation energy is from the elements' crystals, with no correction. The quench is many orders of magnitude faster than any real melt's, and the glass has no hydrogen or pores, so a deposited film may be denser or lighter. This composition may crystallise or unmix when it is really melted. In tests r²SCAN-D3 lowered the potential's resting cells by 20 to 75 meV/atom, so the potential's structures are approximate.", "check_against_measurements": "None of these values has been checked against measurements.", "atoms_in_the_cell": {"Ge": 27, "Te": 52}, "shows_crystalline_order": false, "formation_energy_ev_per_atom": 0.049, "r2scan_gap_ev": 0.389, "r2scan_gap_without_tail_states_ev": 0.934, "hse06_gap_ev": 0.546, "hse06_gap_without_tail_states_ev": 1.238, "relaxation": {"converged": true, "steps": 56, "energy_change_ev": -4.056, "largest_force_left_ev_per_angstrom": 0.036}, "structure_from_the_learned_potential": {"cubic_cell_side_angstrom": 13.908, "positions_angstrom": {"Ge": [[3.914, 2.768, 13.702], [7.433, 10.722, 5.791], [11.486, 9.752, 12.814], [5.012, 12.74, 8.311], [0.139, 10.184, 12.964], [0.164, 2.19, 0.496], [1.605, 11.166, 5.728], [8.903, 8.18, 13.313], [12.153, 12.697, 0.753], [6.331, 10.838, 11.461], [7.516, 13.169, 5.279], [10.233, 4.244, 2.986], [5.429, 8.789, 0.127], [4.324, 8.88, 5.008], [10.771, 1.766, 6.895], [2.598, 1.752, 7.144], [6.565, 0.534, 7.182], [10.69, 2.065, 13.855], [2.384, 5.221, 8.62], [13.372, 9.72, 2.734], [10.339, 12.257, 7.206], [4.591, 1.355, 3.618], [7.311, 6.636, 4.496], [3.344, 9.259, 1.531], [8.981, 4.401, 6.457], [0.613, 9.001, 9.353], [12.374, 6.724, 10.852]], "Te": [[11.889, 9.002, 9.616], [11.535, 4.078, 5.825], [2.516, 4.976, 13.527], [7.833, 3.692, 4.215], [12.579, 7.379, 4.038], [9.236, 0.112, 12.919], [2.418, 13.026, 7.639], [5.133, 3.346, 2.015], [11.581, 6.97, 13.379], [5.594, 2.704, 11.713], [8.448, 2.393, 8.154], [12.08, 1.154, 2.108], [8.665, 13.087, 9.079], [8.448, 7.414, 10.77], [9.822, 9.873, 6.352], [3.316, 11.19, 3.698], [2.095, 2.788, 9.472], [3.254, 7.107, 3.053], [4.712, 6.028, 5.413], [8.544, 10.441, 10.105], [6.438, 13.545, 2.976], [1.096, 5.536, 6.382], [11.297, 4.708, 9.517], [1.059, 2.665, 5.222], [5.102, 5.414, 11.386], [1.469, 10.965, 10.845], [4.979, 2.437, 6.091], [10.118, 13.829, 5.024], [0.76, 11.975, 0.912], [12.712, 12.362, 8.277], [6.957, 6.737, 0.708], [4.697, 8.792, 11.495], [11.563, 12.788, 12.077], [1.553, 8.752, 6.855], [1.212, 8.168, 0.334], [6.736, 9.34, 3.667], [2.076, 0.559, 3.583], [8.96, 4.627, 10.994], [8.264, 6.814, 7.032], [7.124, 10.817, 0.045], [12.553, 1.154, 8.703], [10.099, 6.991, 2.96], [5.1, 13.062, 10.913], [5.578, 10.206, 7.594], [10.942, 10.488, 1.616], [13.177, 11.568, 4.717], [12.633, 2.928, 12.35], [2.246, 0.802, 13.48], [0.894, 4.34, 1.774], [4.954, 5.719, 8.556], [9.012, 3.904, 0.549], [1.209, 6.696, 10.595]]}}, "structure_relaxed_by_dft": {"cubic_cell_side_angstrom": 13.908, "positions_angstrom": {"Ge": [[3.996, 2.637, 13.52], [7.268, 10.933, 6.059], [11.477, 9.756, 12.434], [4.866, 12.833, 8.314], [0.109, 9.832, 12.949], [0.206, 2.42, 0.274], [1.602, 11.413, 6.12], [8.718, 8.194, 13.402], [12.722, 12.522, 0.882], [6.119, 10.576, 11.532], [7.278, 13.458, 5.65], [10.357, 4.558, 2.583], [5.125, 8.458, 0.14], [4.22, 8.752, 5.175], [10.893, 2.114, 6.97], [1.826, 1.991, 6.973], [6.322, 0.915, 7.547], [10.784, 1.922, 13.79], [2.75, 5.119, 8.748], [13.422, 9.766, 3.163], [10.122, 12.422, 7.632], [4.56, 1.26, 3.525], [7.403, 6.885, 4.239], [2.837, 8.828, 1.234], [9.146, 4.679, 6.137], [0.599, 8.977, 9.416], [10.806, 6.165, 10.752]], "Te": [[11.901, 9.264, 9.674], [11.727, 4.245, 5.59], [3.222, 5.043, 12.876], [8.136, 3.654, 3.919], [12.1, 7.602, 4.453], [9.734, 13.708, 12.72], [2.151, 13.152, 8.019], [4.865, 3.319, 1.964], [11.232, 6.941, 13.294], [5.792, 2.103, 11.683], [8.813, 3.14, 8.249], [12.445, 1.088, 1.966], [8.305, 13.202, 9.263], [8.32, 7.341, 10.761], [9.733, 10.158, 6.454], [3.592, 11.52, 4.464], [2.443, 2.683, 9.548], [2.674, 7.466, 3.378], [4.572, 5.958, 5.564], [8.451, 10.238, 10.322], [6.687, 13.721, 3.138], [1.469, 5.272, 6.486], [13.013, 5.415, 8.282], [1.101, 2.69, 3.87], [5.69, 5.067, 11.493], [1.628, 10.733, 11.008], [4.526, 2.259, 5.954], [9.993, 0.061, 5.464], [1.244, 11.4, 0.912], [12.479, 12.42, 8.746], [6.925, 6.644, 0.926], [4.83, 8.22, 11.401], [12.275, 12.828, 12.205], [1.526, 8.881, 6.958], [0.995, 7.543, 13.805], [6.629, 9.524, 3.9], [2.233, 0.033, 3.389], [9.197, 3.922, 11.324], [8.462, 7.03, 6.812], [6.312, 10.82, 0.205], [12.821, 1.39, 8.491], [9.872, 7.282, 2.839], [4.91, 12.867, 11.011], [5.427, 10.28, 7.849], [11.172, 10.78, 1.968], [13.284, 11.894, 4.888], [12.541, 3.036, 12.218], [2.128, 0.848, 13.382], [0.808, 4.458, 1.741], [5.236, 5.878, 8.314], [8.785, 3.615, 0.305], [0.9, 6.432, 10.302]]}}, "run_times": ["a learned potential's quench at 0.5 K/ps in LAMMPS, 4 melts to a run, 4 runs (400 atoms): 4,054 to 4,507 s each on 4 vCPUs (Intel Xeon).", "a learned potential's quench of 6 small cells in LAMMPS (80 atoms): 219 s on 4 vCPUs (AMD EPYC).", "r²SCAN-D3 relaxation, 6 runs (79 to 80 atoms): 255 to 1,025 s each on 16 vCPUs (AMD EPYC, Intel Xeon).", "r²SCAN-D3 single point, 6 runs (79 to 80 atoms): 9 to 16 s each on 16 vCPUs (AMD EPYC, Intel Xeon).", "HSE06 single point, 6 runs (79 to 80 atoms): 25 to 80 s each on 16 vCPUs (AMD EPYC, Intel Xeon)."]}